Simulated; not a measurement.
{"reaction": "AlH(CH3)2 + Cl → Al(CH3)2 + HCl", "what": "Abstraction in the gas: Cl takes H from Al.", "about": "One reaction of two uncharged molecules in the gas. The first is a precursor for atomic layer or chemical vapour deposition, a fragment of one or the product of its earlier exchanges, and the other a co-reactant, etchant, by-product or radical that it may meet. Such reactions run where doses overlap, and are only analogues of those on a surface. The reaction was listed by rule, so the same pair may react faster in another way, and its molecules may never have been made. Each is taken as a monomer, though some, such as BH3 and many of Al's, dimerise. Formulas show which atoms are joined, and no multiple bonds.", "method": {"program": "PySCF 2.15.1, in Gaussian basis sets with density fitting. Elements beyond Kr have scalar-relativistic core potentials, and lighter ones no relativity.", "search": "The learned potential OrbMol-v2 searched each molecule's shapes, conformers and spins. It sought the path from random guesses with the bonds half made, and by drawing the free molecules together, and followed each saddle down on both sides. Isomers of one complex are taken to interconvert freely.", "structures": "The lowest few forms of each molecule and the lowest path's saddles were relaxed in ωB97X-D3(BJ), in def2-TZVP with def2-SVP on C and H. So were that path's intermediates, and the reactants' complex and the deepest one where the potential binds them by over 34 kJ/mol, in one whole spin. That functional also gave the harmonic vibrations (by finite differences), the dipoles, the Mayer bond orders and the Hirshfeld charges, whose free atoms are spherical, spin-restricted Hartree–Fock ones.", "energies": "Single points on those structures in def2-TZVPD, with no counterpoise correction. ωB97M-V is the main method, and each molecule has the spin that is lowest in it. Open shells are unrestricted, and so is a singlet saddle, pair's complex or molecule with a partly filled d shell, where ωB97X-D3(BJ) finds that lower. Those states were tested for stability only in that functional, from which the others start. The d⁰ molecules of Cr, Ru and Os were tested too, unless a doubt says otherwise, but are taken as open shells only where all four functionals prefer that by 8 kJ/mol or more, since exact exchange favours it. Other singlet molecules are restricted and untested. r²SCAN has no exact exchange, and usually puts barriers too low. Spin–orbit coupling is left out, but for the levels of free O, OH and halogen atoms, which are from separate first-order PBE0 runs in our DFT code.", "CCSD(T)": "On restricted Hartree–Fock orbitals with a frozen core, in def2-TZVPP, plus MP2's change on going to def2-QZVPP. It isn't extrapolated to a complete basis. Transition metals' outer s and p shells, and the d shells of Ga to Br and In to I, are correlated in these valence bases with no counterpoise correction, which overbinds their saddles and complexes (by up to 26 kJ/mol, or 39%, in a few tests in MP2).", "thermal_terms": "Ideal gases at 1 bar, of rigid rotors with unscaled harmonic vibrations, each in one conformer. The entropy of modes under about 100 cm⁻¹ is damped by Grimme's formula. All the methods share these terms."}, "known_errors": ["Against measurements on small molecules, ωB97M-V missed three of our five marks. Its reaction enthalpies are off by 7 kJ/mol on average (8%) in 27 cases with no transition metal, which passed, and by 20 (24%) in 14 with one, which missed. Its 16 rates of abstraction are off threefold on average, which passed. Its 12 other rates are off twentyfold, and their changes between like cases by 106%, which missed. The worst are its only two of transition metals: Ti(NMe2)4 with NH3 is ten million times too slow, for no known reason, and Fe(CO)4 with H2, which changes spin, 20,000 times too fast. Its 20 activation energies are off by 7 kJ/mol (42%), which missed. In that order CCSD(T), which lacks that Ti case, is off by 6%, 16%, elevenfold, eightfold and 21%. Four more cases have no calculated rate. Nearly all the rates are of silanes and germanes, and none is of Mo, W, Ru, Rh or Ir, nor of an exchange between centres, a silylation, an addition to an oxo or a transfer of O.", "In 47 random cases with a rate, most of them small, a separate search from other random starts gave one over ten times higher in 1 (2%), by 300,000 times, and over ten times lower in 2.", "DFT refines only the potential's lowest saddle for a stage, unless that fails. "], "molecules": {"AlH(CH3)2": {"spin": "singlet", "reacting_bonds": ["Al–H 1.59 Å, order 0.94"], "charges_e": ["Al +0.55"], "dipole_D": 0.75, "symmetry_number": 2}, "Cl": {"spin": "doublet", "dipole_D": 0.0, "symmetry_number": 1}, "Al(CH3)2": {"spin": "doublet", "charges_e": ["Al +0.37"], "dipole_D": 0.54, "symmetry_number": 2}, "HCl": {"spin": "singlet", "reacting_bonds": ["Cl–H 1.28 Å, order 0.99"], "charges_e": ["Cl -0.13"], "dipole_D": 1.26, "symmetry_number": 1}}, "reaction_enthalpy_at_298_K_kJ_mol": {"ωB97M-V": -67.8, "PW6B95-D3(BJ)": -78.6, "PBE0-D3(BJ)": -86.6, "r²SCAN-D4": -87.1, "CCSD(T)": -69.8, "range": "19.3 kJ/mol, 25% of their mean size", "signs": "agree"}, "of_which_zero_point_kJ_mol": -1.2, "reaction_entropy_at_298_K_J_mol_K": 15.5, "ωB97M-V_reaction_free_energy_at_1_bar_kJ_mol": {"100 °C": -73.6, "200 °C": -75.3, "300 °C": -76.8, "400 °C": -78.2}, "paths": [{"whole_spin": "doublet", "tries": 336, "path": "The lowest found, which DFT didn't confirm whole, so it has no rate. A lower one may exist.", "stages": [{"no_saddle_in_DFT": "The potential has one between the reactants' complex and the products' complex. DFT converged one from it, but its descents didn't reach those minima.", "electronic_energy_of_the_potentials_saddle_over_the_free_reactants_kJ_mol": {"ωB97M-V": -82.0, "PW6B95-D3(BJ)": -97.3, "PBE0-D3(BJ)": -109.6, "r²SCAN-D4": -116.0, "range": "34.0 kJ/mol, 34% of their mean size", "signs": "agree"}}], "lowest_complexes_found": [{"what": "the reactants' complex", "enthalpy_over_the_free_reactants_at_298_K_kJ_mol": {"ωB97M-V": -191.2, "PW6B95-D3(BJ)": -198.3, "PBE0-D3(BJ)": -200.6, "r²SCAN-D4": -218.2, "range": "27.0 kJ/mol, 13% of their mean size", "signs": "agree"}, "entropy_at_298_K_J_mol_K": -99.6, "parting": ["Al–H 1.59 Å, order 0.94"], "forming": ["Cl–H 3.15 Å, order 0.00"], "other_bonds_between_the_two": ["Al–Cl 2.12 Å, order 1.10"], "charge_on_the_first_reactants_atoms_e": 0.26, "spin_on_them": 0.97}]}], "notes_on_the_results": {"doubts": ["At 100 °C and 1 bar a complex's free energy in ωB97M-V is 81 kJ/mol under both the free reactants' and the products'. So once collisions have cooled it the pair can be held there."]}, "run_times": ["search over shapes, conformers and spins, with the learned potential OrbMol-v2, 3 runs (2 to 10 atoms): 10 to 23 s each on 4 vCPUs (AMD EPYC).", "ωB97X-D3(BJ) relaxations and vibrations, and single points in four functionals, in PySCF, 4 runs (1 to 10 atoms): 4 to 219 s each on 4 vCPUs (AMD EPYC).", "search for a reaction's path, with the learned potential OrbMol-v2, 2 runs (11 atoms): 342 to 420 s each on 16 vCPUs (AMD EPYC).", "ωB97X-D3(BJ) saddle search and vibrations, and single points in four functionals, in PySCF (11 atoms): 2,258 s on 4 vCPUs (Intel Xeon).", "ωB97X-D3(BJ) relaxation of a complex, its vibrations, and single points in four functionals, in PySCF (11 atoms): 492 s on 4 vCPUs (Intel Xeon).", "CCSD(T) in a triple-zeta basis, and MP2 in that and a quadruple-zeta one, in PySCF, 3 runs (1 to 10 atoms): 4 to 158 s each on 4 vCPUs (AMD EPYC).", "CCSD(T) in a triple-zeta basis, and MP2 in that and a quadruple-zeta one, in PySCF (9 atoms): 197 s on 8 vCPUs (AMD EPYC)."]}